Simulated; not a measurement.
{"material": "P6₃/mmc C(0001) on P2₁/m PbTi₃O₇(001)", "family": "metals on semiconductors and insulators", "design": {"substrate": "PbTi3O7", "film": "C P6_3/mmc", "fit": 1}, "method": "One abrupt interface between two stoichiometric slabs in vacuum, at 0 K, with the film strained to the substrate. Indices are on the axes of each space group's standard setting. Each crystal was relaxed beforehand in r²SCAN+rVV10 in VASP. The learned potential PET-MAD ranked its faces and endings, and with D3 chose the arrangement, and but for magnetic metals and some other magnets set the film's thinning and inner displacements and each slab's far face, which DFT holds as they are. r²SCAN+rVV10 in our DFT code (PAW, 480 eV, dipole correction) relaxed up to 6 Å on each side of the interface, and the same atoms of each slab alone, for up to three pairs of endings. The values are those of the pair with the highest work of separation less the cost of its two cuts, which is the potential's less what the bare slabs gain in DFT. Band edges are those of the unstrained bulk crystals in HSE06, plus any spin–orbit shift from r²SCAN in VASP, lined up by the atoms' potentials in each slab's middle, and followed to the interface along any field there.", "check_against_measurements": {"summary": "The barriers were compared with published measurements on 249 pairs, whatever face was measured and with a pair's two barriers related by its measured gap, and were 0.45 eV off for electrons and 0.53 for holes (root mean square), with the largest misses on wide gaps. Their differences between two substrates under one metal beat predicting none, though for electrons only narrowly without the gaps of over 5 eV, but those between two metals on one substrate didn't: they were 0.44 eV off against 0.38, though 70% of those measured at 0.2 eV or more had the right sign. The works were compared with those of 62 pairs, mostly from liquid drops on ceramics or glass and then raised by 28% (the median by which the solid metals' calculated surface energies exceed their liquids' measured surface tensions), and were 0.76 J/m² too high on average, most of all on nitrides, SiC and diamond, and their differences were worse than predicting none (1.04 against 0.54 J/m²). The dipole is unchecked. Where two metals' barriers were calculated to differ by 0.65 eV or more, the measured difference was typically a third of that, so a ranking of metals is the calculation's, and may not hold in real contacts. The 25 electron barriers that were calculated at 0.6 eV or less, with 1.5 eV or more for holes, were 0.5 eV too low on average. About a fifth of the library was added after this comparison: most of its magnets, ordered alloys and semimetals, every crystal of over 24 atoms, and those with Pr, Nd or a noble gas. Eleven electron barriers with those metals, seven of them Cr's, were then 0.77 eV off, or 0.43 without Cr on BN, which was 2.2 eV too low. Three more were stopped unfinished.", "properties": {"electron barrier": {"bar": "missed, with an error in a change of substrate of 0.63 eV, against a bar of 0.40 and 1.31 for predicting no change", "least_change_taken_as_resolved": "0.65 eV"}, "hole barrier": {"bar": "missed, with an error in a change of substrate of 0.80 eV, against a bar of 0.40 and 1.71 for predicting no change", "least_change_taken_as_resolved": "0.8 eV"}}, "failed": {"a barrier's change between two metals on one substrate": "an error of 0.44 eV, against a bar of 0.40 and 0.38 for predicting no change", "work of separation": "an error in a change of 1.04 J/m², against a bar of 0.45 and 0.54 for predicting no change"}}, "known_limit": "Against measurements of liquid metals on crystals with a gap, this method's works of separation did worse than predicting no change. They are those of ideal, clean faces, and can be many times the measured ones, above all on diamond, SiC and nitrides.", "warnings": ["Nothing tests how far the two crystals would react in time, or whether this interface could be grown. Other faces, endings or oxygen contents can give very different values."], "caution": "Some of these results are doubtful; see the notes after them.", "substrate": {"formula": "PbTi3O7", "space_group": "P2_1/m", "lattice_lengths_A": [6.585, 3.808, 10.722], "face": "(001)", "cells_in_the_ending": 1, "outer_planes_before_relaxing": "O, TiO at 0.8 Å, O at 1.0 Å, Ti at 1.6 Å", "on_the_relaxed_bare_face": "each element's outermost atom lies at a depth of 0.0 Å for O, 0.7 Å for Ti and 5.8 Å for Pb", "hse06_gap_eV": 3.29, "r2scan_rvv10_gap_without_spin_orbit_coupling_eV": 2.32, "spin_orbit_coupling_included": true, "bare_ionisation_energy_eV": 7.19, "bare_electron_affinity_eV": 3.9}, "film": {"formula": "C", "space_group": "P6_3/mmc", "lattice_lengths_A": [2.456, 2.456, 6.64], "face": "(0001)", "cells_in_the_ending": 1, "outer_planes_before_relaxing": "C₂, C₂ at 3.3 Å", "note": "The lattice lengths are the unstrained crystal's, and the bare levels the strained film's.", "bare_work_function_eV": 4.58}, "fit": "9 cells of C(0001) on 2 of PbTi₃O₇(001), with [2-1-10] along [1-10], in 50.1 Å² and 160 atoms; the film is strained by +3.4% and +3.2% in the plane and +0.4% along its normal", "values": {"electron_barrier_eV": 0.88, "hole_barrier_eV": 2.41, "work_of_separation_J_per_m2": 0.31, "shortest_distance_across_A": 3.06, "interface_dipole_eV": -0.2}, "standard_errors": {"electron_barrier_eV": 0.56, "hole_barrier_eV": 0.56, "interface_dipole_eV": 0.18, "shortest_distance_across_A": 0.04}, "definitions": {"electron_barrier_eV": "The substrate's conduction edge less the Fermi level.", "hole_barrier_eV": "The Fermi level less the substrate's valence edge.", "work_of_separation_J_per_m2": "The energy to part the interface into two relaxed slabs, with the film still strained.", "shortest_distance_across_A": "The shortest distance between an atom of the substrate and one of the film.", "interface_dipole_eV": "How far joining raises the film's levels against the substrate's, from where a common vacuum level puts them.", "standard_errors": "Rough allowances for tied endings, a field in a slab, charge in r²SCAN's bands or a semimetal's gap on the k-mesh. They aren't statistical, and leave out the method's own error."}, "search": ["the learned potential PET-MAD, with D3's dispersion, relaxed 32 placings of 2 pairs of endings, and has a work of separation of 0.23 J/m² for this one", "PbTi₃O₇ ends, before relaxing and in one cell of its face, in O, TiO at 0.8 Å, O at 1.0 Å, Ti at 1.6 Å", "C ends, before relaxing and in one cell of its face, in C₂, C₂ at 3.3 Å"], "other_endings": ["in the same DFT with PbTi₃O₇ ending in PbO, TiO at 0.9 Å, O at 1.3 Å, O₂ at 2.5 Å, which ranks 0.00 J/m² behind: electron barrier 1.93 eV, hole barrier 1.35 eV, dipole −0.16 eV and work of separation 0.30 J/m², with a bare ionisation energy of 6.09 eV for PbTi₃O₇ and C–O nearest across (its joined cell's furthest atom, of Pb, moved 0.79 Å)", "another pair of endings ties with the first, in this ranking or in the potential's alone, so its values could have come first"], "bonding": "shortest distance across 3.06 Å (C–O, the film's atom first); contacts within 1.17 times their covalent radii and 0.7 Å of both atoms' shortest: none", "structure": {"cell_A": [[3.808, 6.585, 0.0], [-3.808, 6.585, 0.0], [0.0, 0.0, 48.0]], "symbols": "O Pb Ti O O O O Ti Pb O O Ti O O Ti O O Ti O O Ti O O Pb Ti O O O O Ti Pb O O Ti O O Ti O O Ti O O Ti O O Pb Ti O O O O Ti Pb O O Ti O O Ti O O Ti O O Ti O O Pb Ti O O O O Ti Pb O O Ti O O Ti O O Ti O O Ti O C C C C C C C C C C C C C C C C C C C C C C C C C C C C C C C C C C C C C C C C C C C C C C C C C C C C C C C C C C C C C C C C C C C C C C C C", "substrate_atoms": 88, "positions_from_the_learned_potential_A": [[-0.95, 7.76, 7.08], [0.95, 2.67, 7.33], [2.85, 6.39, 8.28], [0.95, 6.57, 8.57], [-0.95, 11.15, 8.24], [0.95, 2.52, 9.64], [-0.96, 7.14, 10.1], [-2.86, 7.36, 10.37], [-0.95, 10.41, 10.49], [0.95, 5.47, 11.09], [-2.86, 7.72, 12.26], [0.95, 5.73, 12.88], [0.95, 3.81, 13.17], [2.86, 5.81, 13.29], [0.95, 2.18, 13.85], [-0.95, 8.5, 14.31], [-2.86, 6.68, 14.76], [2.86, 6.42, 15.22], [0.95, 2.79, 15.79], [-0.95, 11.37, 15.9], [-0.95, 9.45, 16.19], [-0.95, 7.48, 16.81], [-0.95, 9.74, 17.99], [0.95, 4.88, 18.24], [-0.95, 7.86, 18.77], [-2.86, 8.07, 19.06], [2.86, 6.07, 19.26], [0.95, 4.05, 20.43], [-0.95, 8.64, 20.63], [0.95, 2.26, 20.91], [2.86, 5.24, 21.45], [-2.86, 6.97, 21.7], [0.95, 2.59, 22.87], [-2.85, 7.22, 23.52], [0.95, 5.3, 23.66], [-0.95, 7.25, 24.0], [0.95, 3.7, 24.36], [-0.95, 10.14, 24.78], [-2.85, 8.13, 25.41], [-0.95, 7.81, 25.99], [0.95, 4.36, 26.25], [2.86, 6.25, 26.8], [-0.95, 10.88, 26.53], [-0.96, 9.23, 27.27], [2.85, 7.76, 7.08], [0.95, 9.25, 7.33], [-0.96, 6.39, 8.28], [-2.86, 6.57, 8.57], [-0.95, 4.56, 8.24], [0.95, 9.1, 9.64], [2.85, 7.14, 10.1], [0.95, 7.36, 10.37], [-0.95, 3.82, 10.49], [-2.86, 5.47, 11.09], [0.95, 7.72, 12.26], [-2.86, 5.73, 12.88], [0.95, 10.39, 13.17], [-0.95, 5.81, 13.29], [0.95, 8.76, 13.85], [-0.95, 1.92, 14.31], [0.95, 6.68, 14.76], [-0.95, 6.42, 15.22], [0.95, 9.37, 15.79], [-0.95, 4.78, 15.9], [-0.95, 2.87, 16.19], [2.86, 7.48, 16.81], [-0.95, 3.15, 17.99], [0.95, 11.46, 18.24], [2.86, 7.86, 18.77], [0.95, 8.07, 19.06], [-0.95, 6.07, 19.26], [0.95, 10.63, 20.43], [-0.95, 2.05, 20.63], [0.95, 8.84, 20.91], [-0.95, 5.24, 21.45], [0.95, 6.97, 21.7], [0.95, 9.17, 22.87], [0.96, 7.22, 23.52], [-2.86, 5.3, 23.66], [2.86, 7.25, 24.0], [0.95, 10.28, 24.36], [-0.95, 3.56, 24.78], [0.95, 8.13, 25.42], [2.86, 7.81, 25.99], [0.95, 10.94, 26.25], [-0.95, 6.25, 26.8], [-0.95, 4.29, 26.53], [-0.94, 2.64, 27.27], [-2.77, 8.26, 40.92], [-1.5, 9.0, 40.92], [-2.74, 8.28, 37.33], [-1.47, 7.55, 37.33], [-2.79, 8.33, 33.77], [-1.52, 9.06, 33.77], [0.98, 1.81, 30.24], [-1.56, 7.67, 30.24], [-1.5, 10.46, 40.92], [-0.23, 11.19, 40.92], [-1.47, 10.48, 37.33], [-0.2, 9.75, 37.33], [-1.52, 10.52, 33.76], [-0.25, 11.25, 33.77], [2.25, 4.01, 30.25], [-0.29, 9.86, 30.26], [-0.23, 12.65, 40.92], [-2.77, 6.8, 40.92], [-0.2, 12.67, 37.33], [-2.74, 5.36, 37.33], [-0.25, 12.72, 33.77], [-2.79, 6.86, 33.76], [3.52, 6.2, 30.24], [-2.83, 5.47, 30.24], [-1.5, 6.07, 40.92], [-0.23, 6.8, 40.92], [-1.47, 6.09, 37.33], [-0.2, 5.36, 37.33], [-1.52, 6.13, 33.77], [-0.25, 6.86, 33.77], [-1.56, 6.21, 30.24], [-0.29, 5.48, 30.24], [-0.23, 8.26, 40.92], [1.04, 9.0, 40.92], [-0.2, 8.28, 37.33], [1.07, 7.55, 37.33], [-0.25, 8.33, 33.77], [1.02, 9.06, 33.77], [-0.29, 8.4, 30.25], [0.98, 7.67, 30.24], [1.04, 10.46, 40.92], [-1.5, 4.61, 40.92], [1.07, 10.48, 37.33], [-1.47, 3.16, 37.33], [1.02, 10.52, 33.77], [-1.52, 4.67, 33.77], [0.98, 10.59, 30.25], [-1.56, 3.28, 30.25], [-0.23, 3.87, 40.92], [1.04, 4.61, 40.92], [-0.2, 3.89, 37.33], [1.07, 3.16, 37.33], [-0.25, 3.94, 33.77], [1.02, 4.67, 33.77], [-0.29, 4.01, 30.25], [0.98, 3.28, 30.25], [1.04, 6.07, 40.92], [2.31, 6.8, 40.92], [1.07, 6.09, 37.33], [2.33, 5.36, 37.33], [1.02, 6.13, 33.77], [2.29, 6.86, 33.77], [0.98, 6.2, 30.24], [2.25, 5.47, 30.24], [2.31, 8.26, 40.92], [-0.23, 2.41, 40.92], [2.33, 8.28, 37.33], [-0.2, 0.97, 37.33], [2.29, 8.33, 33.77], [-0.25, 2.47, 33.77], [2.25, 8.4, 30.24], [-0.29, 1.08, 30.24]], "relaxed_positions_A": [[-0.95, 7.76, 7.08], [0.95, 2.67, 7.33], [2.85, 6.39, 8.28], [0.95, 6.57, 8.57], [-0.95, 11.15, 8.24], [0.95, 2.52, 9.64], [-0.96, 7.14, 10.1], [-2.86, 7.36, 10.37], [-0.95, 10.41, 10.49], [0.95, 5.47, 11.09], [-2.86, 7.72, 12.26], [0.95, 5.73, 12.88], [0.95, 3.81, 13.17], [2.86, 5.81, 13.29], [0.95, 2.18, 13.85], [-0.95, 8.5, 14.31], [-2.86, 6.68, 14.76], [2.86, 6.42, 15.22], [0.95, 2.79, 15.79], [-0.95, 11.37, 15.9], [-0.95, 9.45, 16.19], [-0.95, 7.48, 16.81], [-0.95, 9.74, 17.99], [0.95, 4.88, 18.24], [-0.95, 7.86, 18.77], [-2.86, 8.07, 19.06], [2.86, 6.07, 19.26], [0.95, 4.05, 20.43], [-0.95, 8.64, 20.63], [0.95, 2.26, 20.91], [2.86, 5.24, 21.45], [-2.86, 6.97, 21.7], [0.95, 2.6, 22.87], [-2.86, 7.24, 23.52], [0.95, 5.31, 23.69], [-0.95, 7.26, 23.99], [0.95, 3.71, 24.39], [-0.95, 10.15, 24.82], [-2.86, 8.13, 25.4], [-0.95, 7.79, 25.99], [0.95, 4.32, 26.29], [2.86, 6.23, 26.79], [-0.95, 10.84, 26.59], [-0.96, 9.17, 27.27], [2.85, 7.76, 7.08], [0.95, 9.25, 7.33], [-0.96, 6.39, 8.28], [-2.86, 6.57, 8.57], [-0.95, 4.56, 8.24], [0.95, 9.1, 9.64], [2.85, 7.14, 10.1], [0.95, 7.36, 10.37], [-0.95, 3.82, 10.49], [-2.86, 5.47, 11.09], [0.95, 7.72, 12.26], [-2.86, 5.73, 12.88], [0.95, 10.39, 13.17], [-0.95, 5.81, 13.29], [0.95, 8.76, 13.85], [-0.95, 1.92, 14.31], [0.95, 6.68, 14.76], [-0.95, 6.42, 15.22], [0.95, 9.37, 15.79], [-0.95, 4.78, 15.9], [-0.95, 2.87, 16.19], [2.86, 7.48, 16.81], [-0.95, 3.15, 17.99], [0.95, 11.46, 18.24], [2.86, 7.86, 18.77], [0.95, 8.07, 19.06], [-0.95, 6.07, 19.26], [0.95, 10.63, 20.43], [-0.95, 2.05, 20.63], [0.95, 8.84, 20.91], [-0.95, 5.24, 21.45], [0.95, 6.97, 21.7], [0.95, 9.19, 22.87], [0.95, 7.24, 23.52], [-2.86, 5.31, 23.69], [2.86, 7.26, 23.99], [0.95, 10.29, 24.39], [-0.95, 3.57, 24.82], [0.95, 8.13, 25.41], [2.86, 7.79, 25.99], [0.95, 10.9, 26.29], [-0.95, 6.23, 26.79], [-0.95, 4.25, 26.59], [-0.95, 2.58, 27.27], [-2.83, 8.36, 40.57], [-1.56, 9.09, 40.57], [-2.8, 8.38, 36.97], [-1.53, 7.64, 36.97], [-2.81, 8.33, 33.6], [-1.54, 9.06, 33.6], [0.98, 1.83, 30.17], [-1.56, 7.68, 30.18], [-1.56, 10.55, 40.57], [-0.29, 11.28, 40.57], [-1.53, 10.57, 36.97], [-0.27, 9.84, 36.97], [-1.54, 10.52, 33.6], [-0.27, 11.26, 33.6], [2.25, 4.02, 30.18], [-0.29, 9.88, 30.19], [-0.29, 12.75, 40.57], [-2.83, 6.89, 40.57], [-0.27, 12.77, 36.97], [-2.8, 5.45, 36.97], [-0.27, 12.72, 33.6], [-2.81, 6.87, 33.6], [3.52, 6.22, 30.18], [-2.83, 5.49, 30.18], [-1.56, 6.16, 40.57], [-0.29, 6.89, 40.57], [-1.53, 6.18, 36.97], [-0.27, 5.45, 36.97], [-1.54, 6.14, 33.6], [-0.27, 6.87, 33.6], [-1.56, 6.22, 30.18], [-0.29, 5.49, 30.18], [-0.29, 8.36, 40.57], [0.98, 9.09, 40.57], [-0.27, 8.38, 36.97], [1.0, 7.64, 36.97], [-0.27, 8.33, 33.6], [1.0, 9.06, 33.6], [-0.29, 8.41, 30.19], [0.98, 7.68, 30.18], [0.98, 10.55, 40.57], [-1.56, 4.7, 40.57], [1.0, 10.57, 36.97], [-1.53, 3.26, 36.97], [1.0, 10.52, 33.6], [-1.54, 4.67, 33.6], [0.98, 10.61, 30.19], [-1.56, 3.29, 30.19], [-0.29, 3.97, 40.57], [0.98, 4.7, 40.57], [-0.27, 3.99, 36.97], [1.0, 3.26, 36.97], [-0.27, 3.94, 33.6], [1.0, 4.67, 33.6], [-0.29, 4.02, 30.18], [0.98, 3.29, 30.17], [0.98, 6.16, 40.57], [2.25, 6.89, 40.57], [1.0, 6.18, 36.97], [2.27, 5.45, 36.97], [1.0, 6.13, 33.6], [2.27, 6.87, 33.6], [0.98, 6.22, 30.17], [2.25, 5.49, 30.17], [2.25, 8.36, 40.57], [-0.29, 2.5, 40.57], [2.27, 8.38, 36.97], [-0.27, 1.06, 36.97], [2.27, 8.33, 33.6], [-0.27, 2.48, 33.6], [2.25, 8.41, 30.19], [-0.29, 1.1, 30.18]], "largest_force_eV_per_A": 0.034}, "notes_on_the_results": {"warnings": ["C has few states at its Fermi level, which its faces, strain or doping can therefore move, and it's calculated without spin–orbit coupling. On this k-mesh its slab shows a gap of 0.35 eV, within which that level is unsure, and the standard errors allow half of it."]}, "run_times": ["structure search with the learned potential PET-MAD and D3 (160 atoms): 871 s on 16 vCPUs (AMD EPYC).", "r²SCAN+rVV10 potentials and edges of a bulk crystal in our DFT code (22 atoms): 18 s on 16 vCPUs (AMD EPYC).", "HSE06 band edges of a bulk crystal in our DFT code (22 atoms): 10 s on 60 vCPUs (AMD EPYC).", "r²SCAN+rVV10 relaxation of a slab in our DFT code, 5 runs (72 to 160 atoms): 90 to 1,047 s each on 16 vCPUs (AMD EPYC, Intel Xeon).", "r²SCAN+rVV10 single point of a slab in our DFT code, 2 runs (160 atoms): 288 to 315 s each on 60 vCPUs (Intel Xeon).", "r²SCAN+rVV10 single point of a slab in our DFT code, 3 runs (72 to 88 atoms): 81 to 248 s each on 16 vCPUs (AMD EPYC, Intel Xeon)."]}